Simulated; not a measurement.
{"series": "Domain walls in AgI, on its own relaxed lattice", "what_changes": "the wall", "about": "These values are gathered from the members' own records, and the series may have further members that aren't given here. A pair of members is compared in the methods that have both. The methods disagree on it if two put it in opposite orders, each by more than any stated margin, and it's otherwise too close to tell if one is within that margin. Signs are counted likewise. A percentage is null where the mean size is within the margin. Agreement between methods doesn't show that they're right.", "quantities": [{"quantity": "the wall's energy, in mJ/m²", "methods_and_checks": ["Plane-wave PAW DFT at 0 K in the DFT code. r²SCAN+rVV10, r²SCAN and PBEsol each have their own structures, and the LDA and HSE06 are single points on the first's, scaled to their own lattices. No directly measured wall energy was found to check these against."], "members": [{"member": "180° wall on (10-10), the zigzag inversion boundary IDB*", "note": "The values are those of the plain join, though the search found a lower structure in at least one functional.", "r²SCAN+rVV10": 11.5, "r²SCAN": 24.1, "PBEsol": 25.2, "LDA": 19.9, "HSE06": 57.0}, {"member": "180° wall on (11-20), the armchair inversion boundary", "note": "The values are those of the plain join, though the search found a lower structure in at least one functional.", "r²SCAN+rVV10": 13.4, "r²SCAN": 26.4, "PBEsol": 28.1, "LDA": 22.6, "HSE06": 65.8}, {"member": "180° wall on (21-30), an IDB* with a kink every 2½ cells, whose step moves those kinks", "note": "The values are those of the plain join, though the search found a lower structure in at least one functional.", "r²SCAN+rVV10": 12.9, "r²SCAN": 26.2, "PBEsol": 27.8, "LDA": 22.1, "HSE06": 64.8}, {"member": "180° wall on (31-40), an IDB* with a kink every 3½ cells, whose step moves those kinks", "note": "The values are those of the plain join, though the search found a lower structure in at least one functional.", "r²SCAN+rVV10": 12.7, "r²SCAN": 25.9, "PBEsol": 27.4, "LDA": 21.8, "HSE06": 63.4}], "agreement": {"margin": 2.0, "all methods": {"on_each_member's_sign": {"agree": 4, "disagree": 0}, "on_each_pair's_order": {"agree": 0, "disagree": 0, "too_close_to_tell": 6}}, "r²SCAN against r²SCAN+rVV10": {"on_each_member's_sign": {"agree": 4, "disagree": 0}, "on_each_pair's_order": {"agree": 0, "disagree": 0, "too_close_to_tell": 6}, "mean_difference": 13.0, "mean_absolute_difference_as_percent_of_the_mean_size": 103.2, "mean_absolute_difference_in_changes_between_members_as_percent_of_their_mean_size": null}, "PBEsol against r²SCAN+rVV10": {"on_each_member's_sign": {"agree": 4, "disagree": 0}, "on_each_pair's_order": {"agree": 0, "disagree": 0, "too_close_to_tell": 6}, "mean_difference": 14.5, "mean_absolute_difference_as_percent_of_the_mean_size": 114.9, "mean_absolute_difference_in_changes_between_members_as_percent_of_their_mean_size": null}, "LDA against r²SCAN+rVV10": {"on_each_member's_sign": {"agree": 4, "disagree": 0}, "on_each_pair's_order": {"agree": 0, "disagree": 0, "too_close_to_tell": 6}, "mean_difference": 8.98, "mean_absolute_difference_as_percent_of_the_mean_size": 71.1, "mean_absolute_difference_in_changes_between_members_as_percent_of_their_mean_size": null}, "HSE06 against r²SCAN+rVV10": {"on_each_member's_sign": {"agree": 4, "disagree": 0}, "on_each_pair's_order": {"agree": 0, "disagree": 0, "too_close_to_tell": 6}, "mean_difference": 50.1, "mean_absolute_difference_as_percent_of_the_mean_size": 397.0, "mean_absolute_difference_in_changes_between_members_as_percent_of_their_mean_size": null}}}, {"quantity": "the barrier to one step of the whole wall, in mJ/m²", "methods_and_checks": ["Plane-wave PAW DFT at 0 K in the DFT code. r²SCAN+rVV10, r²SCAN and PBEsol each have their own structures, and the LDA and HSE06 are single points on the first's, scaled to their own lattices. These barriers are for a periodic cell, and none has been checked against a measurement. In AlN eight defects' effects on one changed by 100% of their mean size, on average, in a cell of twice the area."], "members": [{"member": "180° wall on (10-10), the zigzag inversion boundary IDB*", "note": "The values are those of the plain join, though the search found a lower structure in at least one functional. In PBEsol: The band passes a form that lies at least 23 meV below both its ends (13% of its height), which the values leave out. A barrier is its band's top over that join, and the images can step over a well. ", "r²SCAN+rVV10": 50.4, "r²SCAN": 55.2, "PBEsol": 71.0, "LDA": 86.2, "HSE06": 71.1}, {"member": "180° wall on (11-20), the armchair inversion boundary", "note": "The values are those of the plain join, though the search found a lower structure in at least one functional. A barrier is its band's top over that join, and the images can step over a well. ", "r²SCAN+rVV10": 37.5, "r²SCAN": 33.4, "PBEsol": 45.1, "LDA": 57.8, "HSE06": 27.9}, {"member": "180° wall on (21-30), an IDB* with a kink every 2½ cells, whose step moves those kinks", "note": "The values are those of the plain join, though the search found a lower structure in at least one functional. In r²SCAN+rVV10: The band passes a form that lies at least 45 meV below both its ends (24% of its height), which the values leave out. In r²SCAN: The band passes a form that lies at least 19 meV below both its ends (13% of its height), which the values leave out. In PBEsol: The band passes a form that lies at least 29 meV below both its ends (15% of its height), which the values leave out. A barrier is its band's top over that join, and the images can step over a well. ", "r²SCAN+rVV10": 24.5, "r²SCAN": 21.5, "PBEsol": 29.1, "LDA": 37.2, "HSE06": 16.4}, {"member": "180° wall on (31-40), an IDB* with a kink every 3½ cells, whose step moves those kinks", "note": "The values are those of the plain join, though the search found a lower structure in at least one functional. In r²SCAN+rVV10: The band passes a form that lies at least 39 meV below both its ends (22% of its height), which the values leave out. In r²SCAN: The band passes a form that lies at least 19 meV below both its ends (13% of its height), which the values leave out. In PBEsol: The band passes a form that lies at least 35 meV below both its ends (17% of its height), which the values leave out. A barrier is its band's top over that join, and the images can step over a well. ", "r²SCAN+rVV10": 17.6, "r²SCAN": 15.7, "PBEsol": 21.4, "LDA": 27.2, "HSE06": 13.1}], "agreement": {"margin": 2.0, "all methods": {"on_each_member's_sign": {"agree": 4, "disagree": 0}, "on_each_pair's_order": {"agree": 6, "disagree": 0}}, "r²SCAN against r²SCAN+rVV10": {"on_each_member's_sign": {"agree": 4, "disagree": 0}, "on_each_pair's_order": {"agree": 6, "disagree": 0}, "mean_difference": -1.05, "mean_absolute_difference_as_percent_of_the_mean_size": 10.6, "mean_absolute_difference_in_changes_between_members_as_percent_of_their_mean_size": 25.0}, "PBEsol against r²SCAN+rVV10": {"on_each_member's_sign": {"agree": 4, "disagree": 0}, "on_each_pair's_order": {"agree": 6, "disagree": 0}, "mean_difference": 9.15, "mean_absolute_difference_as_percent_of_the_mean_size": 28.2, "mean_absolute_difference_in_changes_between_members_as_percent_of_their_mean_size": 47.9}, "LDA against r²SCAN+rVV10": {"on_each_member's_sign": {"agree": 4, "disagree": 0}, "on_each_pair's_order": {"agree": 6, "disagree": 0}, "mean_difference": 19.6, "mean_absolute_difference_as_percent_of_the_mean_size": 60.3, "mean_absolute_difference_in_changes_between_members_as_percent_of_their_mean_size": 77.4}, "HSE06 against r²SCAN+rVV10": {"on_each_member's_sign": {"agree": 4, "disagree": 0}, "on_each_pair's_order": {"agree": 6, "disagree": 0}, "mean_difference": -0.375, "mean_absolute_difference_as_percent_of_the_mean_size": 33.0, "mean_absolute_difference_in_changes_between_members_as_percent_of_their_mean_size": 84.8}}}]}